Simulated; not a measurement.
{"material": "amorphous As₄₉Ge₅Se₃₆.₈S₉.₂", "family": "chalcogenide glasses", "design": {"Ge": 5, "As": 49, "Sb": 0, "Si": 0, "Ga": 0, "chalcogens": {"Se": 80, "S": 20}}, "nominal_atomic_percent": {"As": 49, "Ge": 5, "Se": 36.8, "S": 9.2}, "method": "One small cell of this glass, which a learned potential quenched from the melt. r²SCAN-D3 in the DFT code relaxed the atoms without spin, in a cell whose volume the potential had set, and HSE06 was run on the result. A gap lies between a cell's highest filled and lowest empty levels at Γ. The gap without tail states leaves about four orbitals per hundred atoms out of each band. The formation energy is from the elements' crystals, with no correction. The quench is many orders of magnitude faster than any real melt's, and the glass has no hydrogen or pores, so a deposited film may be denser or lighter. This composition may crystallise or unmix when it is really melted. In tests r²SCAN-D3 lowered the potential's resting cells by 20 to 75 meV/atom, so the potential's structures are approximate.", "check_against_measurements": "None of these values has been checked against measurements.", "atoms_in_the_cell": {"As": 40, "Ge": 4, "S": 8, "Se": 30}, "shows_crystalline_order": false, "formation_energy_ev_per_atom": -0.024, "r2scan_gap_ev": 0.849, "r2scan_gap_without_tail_states_ev": 1.672, "hse06_gap_ev": 1.182, "hse06_gap_without_tail_states_ev": 2.148, "relaxation": {"converged": true, "steps": 19, "energy_change_ev": -1.924, "largest_force_left_ev_per_angstrom": 0.05}, "structure_from_the_learned_potential": {"cubic_cell_side_angstrom": 13.417, "positions_angstrom": {"As": [[10.022, 1.44, 4.062], [8.891, 9.876, 12.786], [6.807, 3.416, 4.628], [7.308, 11.766, 7.514], [8.725, 2.458, 5.923], [9.016, 12.557, 4.22], [0.56, 8.079, 8.807], [9.218, 7.137, 9.174], [9.265, 10.278, 6.849], [7.537, 10.262, 1.471], [10.559, 5.59, 1.024], [3.483, 1.143, 10.071], [11.004, 9.002, 0.407], [3.87, 1.24, 4.071], [0.356, 4.126, 0.901], [7.083, 1.478, 9.111], [8.693, 0.399, 12.723], [4.367, 3.494, 10.396], [4.705, 0.624, 12.193], [8.961, 6.248, 12.605], [5.159, 2.854, 1.361], [11.697, 10.933, 1.862], [8.275, 4.459, 2.951], [5.388, 6.674, 4.176], [4.197, 4.435, 6.726], [4.848, 11.584, 12.686], [12.504, 8.98, 10.731], [1.15, 3.278, 12.072], [0.717, 9.503, 4.413], [4.348, 8.274, 2.489], [8.75, 2.208, 2.102], [12.03, 1.561, 7.231], [11.973, 1.054, 10.846], [6.429, 4.997, 1.357], [2.796, 4.672, 8.83], [11.723, 7.289, 6.384], [6.412, 1.547, 3.069], [12.738, 0.766, 0.689], [11.824, 12.328, 9.382], [11.879, 4.098, 4.632]], "Ge": [[1.291, 12.436, 2.855], [6.115, 8.745, 5.265], [5.61, 7.122, 8.63], [6.824, 0.116, 11.127]], "S": [[8.63, 13.31, 8.541], [3.284, 4.043, 12.319], [13.313, 11.098, 10.569], [10.386, 12.019, 5.926], [6.4, 12.128, 0.877], [11.889, 2.874, 0.85], [1.212, 11.644, 4.928], [13.372, 0.792, 2.864]], "Se": [[0.132, 2.899, 5.919], [9.909, 7.673, 2.066], [11.818, 9.652, 3.88], [7.551, 4.294, 12.764], [12.71, 6.113, 0.062], [10.06, 4.483, 6.214], [0.042, 13.154, 7.83], [10.183, 5.521, 10.696], [3.485, 6.802, 9.665], [3.418, 6.393, 5.522], [3.392, 3.298, 2.93], [6.98, 13.009, 5.462], [9.787, 1.95, 11.265], [12.349, 2.819, 9.265], [0.61, 10.843, 1.223], [5.341, 9.182, 7.456], [10.061, 11.904, 12.277], [4.988, 0.644, 8.216], [8.432, 9.122, 4.883], [10.289, 9.244, 9.828], [6.066, 8.482, 0.751], [12.99, 6.262, 4.636], [12.69, 6.145, 8.3], [3.507, 13.084, 2.312], [6.361, 5.18, 7.507], [6.333, 11.231, 10.795], [7.165, 7.617, 10.354], [4.784, 10.169, 3.89], [13.138, 9.281, 6.812], [1.494, 1.101, 13.022]]}}, "structure_relaxed_by_dft": {"cubic_cell_side_angstrom": 13.417, "positions_angstrom": {"As": [[9.773, 1.555, 3.891], [8.549, 9.838, 12.811], [6.353, 3.182, 4.637], [7.376, 12.041, 7.503], [8.154, 1.961, 5.778], [9.051, 12.559, 3.904], [0.646, 7.951, 8.176], [9.598, 6.911, 9.073], [9.382, 10.641, 6.931], [7.284, 10.472, 1.48], [10.362, 5.483, 1.055], [3.596, 1.333, 10.006], [10.558, 8.948, 0.485], [3.633, 0.97, 3.964], [0.294, 4.421, 1.096], [7.432, 1.746, 9.255], [8.837, 0.356, 12.798], [4.301, 3.696, 10.439], [4.72, 0.924, 12.176], [8.891, 6.128, 12.536], [4.885, 2.917, 1.407], [11.422, 10.671, 2.079], [7.953, 4.456, 3.186], [5.251, 7.025, 4.203], [4.191, 4.744, 6.815], [4.775, 11.852, 12.506], [13.033, 8.549, 10.384], [1.065, 3.599, 12.28], [0.576, 9.336, 4.741], [4.153, 8.839, 2.786], [8.534, 2.432, 1.973], [12.717, 1.341, 7.402], [12.312, 0.612, 10.969], [6.162, 5.052, 1.528], [2.922, 5.144, 8.951], [11.446, 6.303, 6.167], [6.2, 1.457, 2.91], [12.814, 0.9, 0.68], [12.253, 12.04, 9.256], [12.476, 3.433, 4.736]], "Ge": [[1.04, 12.254, 2.714], [6.093, 9.015, 5.428], [5.814, 7.45, 8.628], [6.912, 0.366, 11.22]], "S": [[8.781, 0.031, 8.483], [3.187, 4.388, 12.306], [0.095, 10.75, 10.651], [10.454, 12.099, 5.578], [6.269, 12.38, 0.749], [11.956, 2.994, 0.838], [0.86, 11.556, 4.828], [13.194, 0.653, 2.907]], "Se": [[0.859, 2.745, 6.261], [9.448, 7.504, 2.06], [11.924, 8.857, 3.558], [7.184, 4.439, 12.823], [12.463, 6.285, 0.168], [10.687, 3.958, 6.312], [0.659, 12.867, 7.955], [9.947, 5.122, 10.641], [3.972, 6.999, 10.052], [3.304, 6.633, 5.534], [3.122, 3.108, 3.094], [7.05, 13.187, 5.289], [10.139, 1.656, 11.185], [12.99, 2.413, 9.583], [0.158, 10.89, 0.983], [5.037, 9.382, 7.486], [9.891, 11.716, 12.124], [5.272, 1.311, 8.221], [8.473, 9.033, 5.368], [10.711, 8.924, 9.884], [5.696, 8.792, 0.889], [13.009, 5.756, 4.379], [12.753, 5.894, 8.152], [3.247, 12.797, 2.131], [6.382, 5.549, 7.349], [6.32, 11.521, 10.671], [7.672, 8.129, 9.94], [5.024, 10.666, 4.08], [12.651, 9.241, 6.761], [1.611, 1.44, 13.257]]}}, "run_times": ["a learned potential's quench at 0.5 K/ps in LAMMPS, 4 melts to a run, 4 runs (399 to 400 atoms): 4,590 to 7,887 s each on 4 vCPUs (AMD EPYC, Intel Xeon).", "a learned potential's quench of 6 small cells in LAMMPS (78 atoms): 218 s on 4 vCPUs (AMD EPYC).", "r²SCAN-D3 relaxation, 6 runs (78 to 82 atoms): 120 to 312 s each on 16 vCPUs (AMD EPYC, Intel Xeon).", "r²SCAN-D3 single point, 6 runs (78 to 82 atoms): 9 to 14 s each on 16 vCPUs (AMD EPYC, Intel Xeon).", "HSE06 single point, 6 runs (78 to 82 atoms): 27 to 51 s each on 16 vCPUs (AMD EPYC, Intel Xeon)."]}